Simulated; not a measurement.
{"formula": "Fr2KScBr6", "space_group": "Fm-3m", "property": "effective masses", "method": {"name": "r²SCAN+rVV10 without spin–orbit coupling or phonons, as the bare bands' conductivity masses, averaged over each edge's carriers at 300 K", "program": "The DFT code and BoltzTraP2 26.3.1", "known_error": "We have no test on bands as narrow as its electrons', whose masses depend strongly on the functional, and whose real carriers often hop as small polarons, while in our tests the holes' masses of nine semiconductors were 13% off HSE06's."}, "notes": ["The distance to the next band is the least at one k-point, among the states within 0.1 eV of the edge.", "Spin–orbit coupling on its heavy atoms can change the masses markedly.", "Spin–orbit coupling splits a degenerate valence top, and in our tests on nine cubic crystals made the holes' density-of-states mass 1.8 times lighter.", "The remaining notes are on the crystal's structure and ground state.", "Nearly all the compounds of Fr from which the hull is built are copies of like elements' compounds, so a missing competing phase is likelier than usual.", "The gap of a halide in r²SCAN+rVV10 is typically 25 to 35% too narrow, by our tests."], "structure": {"cell": {"a": 11.41}, "sites": [["Fr", "8c", 0.25, 0.25, 0.25], ["K", "4a", 0, 0, 0], ["Sc", "4b", 0.5, 0.5, 0.5], ["Br", "24e", 0.269, 0, 0]], "relaxed_in": "r²SCAN+rVV10", "starting_structure": "a guess, made by putting other elements into another crystal's structure, with its cell estimated from like compounds, by learned potentials and a fit to DFT's volumes"}, "values": {"electron_mass_mₑ": 3.2, "electron_density_of_states_mass_mₑ": 8.2, "effective_density_of_conduction_states_at_300_K_per_cm3": 5.8e+20, "conduction_bottom_at": "X", "distance_to_the_next_conduction_band_eV": 0.0, "hole_mass_mₑ": 2.3, "hole_density_of_states_mass_mₑ": 8.3, "effective_density_of_valence_states_at_300_K_per_cm3": 6e+20, "valence_top_at": "Γ", "distance_to_the_next_valence_band_eV": 0.0}, "ground_state": {"method": "r²SCAN+rVV10", "program": "dft", "energy_above_hull_meV_per_atom": 4, "magnetic_order": "none"}, "notes_on_the_results": {"notes": ["Three bands meet at the valence top, to within 5 meV."]}, "run_times": {"this_property": ["r²SCAN+rVV10 single point with band energies, 3 runs (10 atoms, 3×3×3 k-mesh): from 23 s (bands at 2 k-points) to 33 s (bands at 25 k-points) on 4 vCPUs (Intel Xeon), summing to 85 s.", "r²SCAN+rVV10 single point with band energies, 4 runs (10 atoms, 3×3×3 k-mesh): from 16 s (bands at 61 k-points) to 56 s (bands at 320 k-points) on 16 vCPUs (Intel Xeon), summing to 2.5 min.", "BoltzTraP2, band interpolation and Boltzmann transport (10 atoms, 9 bands, 194 irreducible k-points): 10 s on 4 vCPUs (AMD EPYC).", "Together these used 47 vCPU-minutes."]}}